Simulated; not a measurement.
{"formula": "Sr2Ni5Sn4", "space_group": "C2/m", "property": "Bader charges", "method": {"name": "r²SCAN, with Bader's analysis of the density", "program": "our DFT code", "known_error": "In our tests on over 100 crystals, our DFT code's and VASP's mean charges of an element differed by 0.01 e in the median, and by about 0.3 e at most, in perchlorates, where our DFT code's match a calculation with all the electrons."}, "notes": ["Sites are numbered by element in the order of the structure's list, and are given only where an element's atoms differ by 0.05 e or more.", "A Bader charge is not an oxidation state: in a salt it's usually smaller, and in an alloy it also counts how the atoms share the space.", "Our own script averages the atoms' charges, and gives any maximum of the density on a bond between two like atoms of a non-metal or metalloid to those atoms.", "Electrons between the atoms, as in an electride, count as an atom's unless the density has a maximum there.", "The values leave out spin–orbit coupling."], "caution": "The crystal's structure or ground state is in some doubt; see the notes after the results.", "structure": {"cell": {"a": 12.778, "b": 4.207, "c": 9.23, "beta": 113.45}, "sites": [["Sr", "4i", 0.311, 0, 0.3407], ["Ni", "2a", 0, 0, 0], ["Ni", "4i", 0.1424, 0, 0.8901], ["Ni", "4i", 0.4822, 0, 0.7992], ["Sn", "4i", 0.0411, 0, 0.3537], ["Sn", "4i", 0.3506, 0, 0.9434]], "relaxed_in": "r²SCAN", "starting_structure": "a guess, made by putting other elements into a known structure and scaling its cell"}, "values": {"mean_charges_e": {"Sr": 1.37, "Ni": -0.38, "Sn": -0.21}, "charges_of_unlike_sites_e": {"Ni1": -0.12, "Ni2": -0.45, "Ni3": -0.43, "Sn1": -0.47, "Sn2": 0.05}, "mean_basin_volumes_Å3": {"Sr": 20.3, "Ni": 15.6, "Sn": 27.3}}, "ground_state": {"method": "r²SCAN", "program": "our DFT code", "energy_above_hull_meV_per_atom": 48, "magnetic_order": "none"}, "notes_on_the_results": {"notes": ["The remaining notes are on the crystal's structure and ground state.", "The crystal's relaxation moved far from the starting structure."]}, "run_times": {"this_property": ["Our DFT code, r²SCAN single point with Bader charges (11 atoms, 432 k-points): 21 s on 16 vCPUs (AMD EPYC)."]}}